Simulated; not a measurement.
{"formula": "Sr3Au", "space_group": "Pnma", "property": "Bader charges", "method": {"name": "r²SCAN, with Bader's analysis of the density", "program": "our DFT code", "known_error": "In our tests on over 100 crystals, our DFT code's and VASP's mean charges of an element differed by 0.01 e in the median, and by about 0.3 e at most, in perchlorates, where our DFT code's match a calculation with all the electrons."}, "notes": ["A Bader charge is not an oxidation state: in a salt it's usually smaller, and in an alloy it also counts how the atoms share the space.", "Our own script averages the atoms' charges, and gives any maximum of the density on a bond between two like atoms of a non-metal or metalloid to those atoms.", "Electrons between the atoms, as in an electride, count as an atom's unless the density has a maximum there.", "The values leave out spin–orbit coupling."], "values": {"mean_charges_e": {"Sr": 0.85, "Au": -2.56}, "mean_basin_volumes_Å3": {"Sr": 34.7, "Au": 62.1}}, "structure": {"cell": {"a": 8.166, "b": 11.006, "c": 7.393}, "sites": [["Sr", "4c", 0.0446, 0.25, 0.1626], ["Sr", "8d", 0.1706, 0.0722, 0.675], ["Au", "4c", 0.3766, 0.25, 0.9484]], "relaxed_in": "r²SCAN", "starting_structure": "a guess, made by putting other elements into another crystal's structure, and relaxing or resizing it with learned potentials"}, "ground_state": {"method": "r²SCAN", "program": "our DFT code", "energy_above_hull_meV_per_atom": 4, "magnetic_order": "none"}, "run_times": {"this_property": ["Our DFT code, r²SCAN single point with Bader charges (16 atoms, 144 k-points): 38 s on 16 vCPUs (AMD EPYC)."]}}